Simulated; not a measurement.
{"formula": "SiTe2", "space_group": "P2_1/c", "property": "electric field gradients and quadrupole couplings", "method": {"name": "r²SCAN+rVV10", "program": "dft", "known_error": "In our tests on 74 crystals, 83 quadrupole couplings of various elements lay typically 10% from the measured ones, and within 25% four times in five, though small ones can be far off."}, "notes": ["The gradients are for atoms at rest. Vzz is the tensor's principal value of largest size. A site's number counts its element's sites in the structure's order.", "Spin–orbit coupling is left out, which can move the gradients at and beside Te. In our tests it moved some heavy elements' by next to nothing, and Bi's in Bi₂Se₃ by over half.", "The remaining notes are on the crystal's structure and ground state.", "Without spin–orbit coupling, a narrow gap in r²SCAN+rVV10 of a compound of Sb, Te, Hg or Tl can be too wide as well as too narrow.", "With spin–orbit coupling a gap in r²SCAN+rVV10 is usually too narrow, so it needn't be nearer the real one than the gap without."], "caution": "The crystal's structure or ground state is in some doubt; see the notes after the results.", "values": {"sites": {"Si1": {"Vzz_1e21_V_per_m2": 0.44, "asymmetry": 0.51, "Vzz_axis": "at 68° to its shortest bond (to Te)"}, "Si2": {"Vzz_1e21_V_per_m2": 0.69, "asymmetry": 0.27, "Vzz_axis": "at 64° to its shortest bond (to Te)"}, "Te1": {"Vzz_1e21_V_per_m2": -54.4, "asymmetry": 0.54}, "Te2": {"Vzz_1e21_V_per_m2": -53.0, "asymmetry": 0.54}, "Te3": {"Vzz_1e21_V_per_m2": -53.9, "asymmetry": 0.48}, "Te4": {"Vzz_1e21_V_per_m2": -54.2, "asymmetry": 0.48}}}, "structure": {"cell": {"a": 6.59, "b": 18.737, "c": 6.62, "beta": 95.35}, "sites": [["Si", "4e", 0.1208, 0.0651, 0.1188], ["Si", "4e", 0.3571, 0.1964, 0.3582], ["Te", "4e", 0.0121, 0.0499, 0.7449], ["Te", "4e", 0.017, 0.6816, 0.2551], ["Te", "4e", 0.4818, 0.1867, 0.7288], ["Te", "4e", 0.4954, 0.0794, 0.2362]], "relaxed_in": "r²SCAN+rVV10", "starting_structure": "a guess, made by putting other elements into another crystal's structure, and relaxing or resizing it with learned potentials"}, "ground_state": {"method": "r²SCAN+rVV10", "program": "dft", "energy_above_hull_meV_per_atom": 9, "magnetic_order": "none"}, "notes_on_the_results": {"notes": ["By Löwdin's projections, Si1's p orbital along the axis of Vzz holds 0.84 electrons, and the two across it 0.82 each on average; Si2's p orbital along the axis of Vzz holds 0.84 electrons, and the two across it 0.84 each on average. These counts move charge from anions to cations, so they compare only between sites with like neighbours, and to about 0.03 electron. In our tests an imbalance of under 0.2 electron followed the gradient poorly.", "The remaining notes are on the crystal's structure and ground state.", "The crystal lies 9 meV per atom above another structure of this formula, one built by analogy with a form of SiS₂, in space group P2_1/c too, whose strongest bonds, judged by their lengths, form a three-dimensional network.", "The ground state's band edges weren't searched for again with spin–orbit coupling, so its gap with that may be too wide."]}, "run_times": {"this_property": ["r²SCAN+rVV10 single point with electric field gradients (24 atoms, 60 k-points): 26 s on 16 vCPUs (AMD EPYC).", "r²SCAN+rVV10 single point (24 atoms, 60 k-points): 35 s on 16 vCPUs (AMD EPYC).", "Together these used 16 vCPU-minutes."]}}